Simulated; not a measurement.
{"formula": "AcAg2", "space_group": "P6/mmm", "property": "Bader charges", "method": {"name": "r²SCAN, with Bader's analysis of the density", "program": "our DFT code", "known_error": "In our tests on over 100 crystals, our DFT code's and VASP's mean charges of an element differed by 0.01 e in the median, and by about 0.3 e at most, in perchlorates, where our DFT code's match a calculation with all the electrons."}, "notes": ["A Bader charge is not an oxidation state: in a salt it's usually smaller, and in an alloy it also counts how the atoms share the space.", "Our own script averages the atoms' charges, and gives any maximum of the density on a bond between two like atoms of a non-metal or metalloid to those atoms.", "Electrons between the atoms, as in an electride, count as an atom's unless the density has a maximum there.", "The values leave out spin–orbit coupling."], "structure": {"cell": {"a": 4.812, "c": 4.059}, "sites": [["Ac", "1a", 0, 0, 0], ["Ag", "2d", "1/3", "2/3", 0.5]], "relaxed_in": "r²SCAN", "starting_structure": "a guess, made by putting other elements into another crystal's structure, and relaxing or resizing it with learned potentials"}, "values": {"mean_charges_e": {"Ac": 1.64, "Ag": -0.82}, "mean_basin_volumes_Å3": {"Ac": 27.7, "Ag": 26.9}}, "ground_state": {"method": "r²SCAN", "program": "our DFT code", "energy_above_hull_meV_per_atom": 0, "magnetic_order": "none"}, "run_times": {"this_property": ["Our DFT code, r²SCAN single point with Bader charges (3 atoms, 3,332 k-points): 28 s on 4 vCPUs (Intel Xeon)."]}}